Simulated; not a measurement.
{"formula": "Li3Pt2Ge2", "space_group": "R-3m", "property": "plasma frequency and Fermi velocity", "method": {"name": "r²SCAN", "program": "The DFT code and BoltzTraP2 26.3.1", "known_error": "In our tests on 28 metals, its plasma frequencies missed the measured ones by 13% in the median and were mostly too high, most of all in the magnets Fe and FeSn, at 1.7 and 2.6 times the measured."}, "notes": ["BoltzTraP2 interpolated the bands from 213 irreducible k-points. The sums over the Fermi surface are at 300 K, without spin–orbit coupling. The plasma frequency is Drude's, unscreened. All electrons are taken to have one mean free path λ, which isn't calculated. Correlations that make electrons heavier are left out."], "caution": "The crystal's structure or ground state is in some doubt; see the notes after the results.", "structure": {"cell": {"a": 4.267, "c": 19.885}, "sites": [["Li", "3a", 0, 0, 0], ["Li", "6c", 0, 0, 0.1374], ["Pt", "6c", 0, 0, 0.2735], ["Ge", "6c", 0, 0, 0.4073]], "relaxed_in": "r²SCAN", "starting_structure": "a guess, made by putting other elements into another crystal's structure, and relaxing or resizing it with learned potentials"}, "values": {"plasma_frequency_eV": 6.27, "rms_fermi_velocity_1e5_m_per_s": 8.72, "resistivity_times_mean_free_path_1e-16_ohm_m2": 11.6, "lowest_plasma_frequency_eV": 3.45, "highest_plasma_frequency_eV": 7.28, "resistivity_times_mean_free_path_along_best_axis_1e-16_ohm_m2": 9.06, "resistivity_times_mean_free_path_along_worst_axis_1e-16_ohm_m2": 25.9}, "ground_state": {"method": "r²SCAN", "program": "dft", "energy_above_hull_meV_per_atom": 0, "magnetic_order": "none"}, "notes_on_the_results": {"notes": ["The plasma frequency is 7.28 eV in the ab plane and 3.45 along c, with a root mean square of 6.27. On their own k-mesh, these sums have 0.30 states per eV and atom at the Fermi level.", "The resistivity times λ is 9.06 × 10⁻¹⁶ Ω m² in the ab plane and 25.9 along c, with a harmonic mean of 11.6.", "The remaining notes are on the crystal's structure and ground state.", "Learned potentials relaxed some other structures of this formula and put them higher, and DFT didn't calculate them, so one may still be lower."]}, "run_times": {"this_property": ["r²SCAN single point with band energies, 2 runs (7 atoms, 500 k-points): 9 s (bands at 98 k-points) and 14 s (bands at 213 k-points) on 4 vCPUs (Intel Xeon).", "r²SCAN single point with band energies (7 atoms, 500 k-points, bands at 320 k-points): 8 s on 16 vCPUs (Intel Xeon).", "BoltzTraP2, band interpolation and Boltzmann transport, 2 runs (7 atoms, 4 bands): 14 s (98 irreducible k-points) and 14 s (213 irreducible k-points) on 4 vCPUs (Intel Xeon).", "Together these used 5.5 vCPU-minutes."]}}